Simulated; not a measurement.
{"formula": "CaPt2Ga5", "space_group": "Immm", "property": "orbital make-up of the electronic states", "method": {"name": "r²SCAN, with Löwdin's projections of the states", "program": "our DFT code", "known_error": "In our tests on 61 crystals, our DFT code and VASP agreed within 0.05 eV on a centre and 1 point on a share nine times in ten, but another choice of orbitals often changes a share by 10 to 60% of itself, and typically moves a centre by 0.1 eV, or by 0.3 for an early metal's d and 0.7 for a metal's p."}, "notes": ["Our DFT code projects the states on free atoms' orbitals, made orthogonal by Löwdin's method, and our own script averages over energy, so counts and shares are approximate.", "A shell's centre is the mean energy of the middle 80% of its filled states, over all its element's atoms, and its marks are the means around their 10% and 90% points. Its count includes its share of the bonds, so a formally empty shell has one too.", "Energies are from the Fermi level, and states are counted down to −12 eV, or −17 for Ga 4s and Ga 4p. A shell may have gaps between its marks, so its centre is a mean and needn't be a level. Weight in a distant band can pull a mark far out, and the centre too.", "Densities of states are of both spins, and are converged to about 5%, except beside narrow peaks and in dips. Those at the Fermi level are averaged over about 0.1 eV, so beside a steep edge they take in its tail.", "The rest of the states lies in shells that aren't named, such as most elements' outer s, or in no orbital, as between the atoms. Most metals' empty p shells aren't projected on, so their neighbours' counts and shares take in part of that weight.", "The empty d shell of Ca is projected on for the shares, and not for the counts.", "The d shell of Ca is wide enough to take in part of the neighbours' states, so its weight at the Fermi level can be too high.", "These states are calculated without spin–orbit coupling, which would split Pt 5d."], "values": {"filled_shells": {"Pt 5d": {"electrons_per_atom": 9.0, "centre_eV": -4.07, "lower_mark_eV": -5.9, "upper_mark_eV": -2.2}, "Ga 4s": {"electrons_per_atom": 1.1, "centre_eV": -6.7, "lower_mark_eV": -10.3, "upper_mark_eV": -1.8}, "Ga 4p": {"electrons_per_atom": 2.2, "centre_eV": -3.95, "lower_mark_eV": -8.7, "upper_mark_eV": -0.7}}, "states_at_the_fermi_level_per_eV_per_atom": 0.25, "mean_states_per_eV_per_atom_in_ranges_from_the_fermi_level": {"−1.5 to 0 eV": 0.37, "−0.3 to 0 eV": 0.29, "0 to 0.3 eV": 0.23, "0 to 1.5 eV": 0.27}, "shares_at_the_fermi_level_percent": {"Ga 4p": 56, "Pt 5d": 17, "Ga 4s": 10, "Ca 3d": 9, "the rest": 8}, "states_at_the_fermi_level_per_eV_per_atom_of_its_element": {"Ca 3d": 0.17, "Pt 5d": 0.17, "Ga 4s": 0.041, "Ga 4p": 0.22}}, "structure": {"cell": {"a": 3.976, "b": 7.389, "c": 9.894}, "sites": [["Ca", "2a", 0, 0, 0], ["Pt", "4j", 0.5, 0, 0.2556], ["Ga", "2d", 0.5, 0, 0.5], ["Ga", "8l", 0, 0.1955, 0.3549]], "relaxed_in": "r²SCAN", "starting_structure": "a guess, made by putting other elements into a known structure and scaling its cell"}, "ground_state": {"method": "r²SCAN", "program": "our DFT code", "energy_above_hull_meV_per_atom": 48, "magnetic_order": "none"}, "notes_on_the_results": {"notes": ["Within 1.5 eV of the Fermi level the density of states, per eV and atom and averaged over about 0.1 eV, is highest (0.44) at −1.40 eV. Within 1.5 eV of the Fermi level it is lowest (0.23) at the upper end of that range."]}, "run_times": {"this_property": ["Our DFT code, r²SCAN single point with density of states, 2 runs (8 atoms, 10×10×10 k-mesh, 19×19×19 k-mesh for the density of states): 46 to 48 s each on 16 vCPUs (AMD EPYC).", "Of these, the runs added for the analysis of the shells (methods run: r²SCAN) used 12 vCPU-minutes.", "Of these, the runs added for the analysis of the Fermi level (methods run: r²SCAN) used 13 vCPU-minutes.", "A calculation may also rest on runs that weren't added for it."]}}